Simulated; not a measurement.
{"material": "amorphous Si₇₈Mg₁₅Y₇ oxide", "family": "silicate, aluminate and oxynitride glasses", "design": {"Al": 0, "Mg": 15, "Sr": 0, "La": 0, "Y": 7, "Sc": 0, "Ta": 0, "Ti": 0, "nitrogen": 0}, "nominal_atomic_percent": {"Si": 27.71, "Mg": 5.33, "Y": 2.49, "O": 64.48}, "method": "One small cell of this glass, which a learned potential quenched from the melt. r²SCAN in the DFT code relaxed the atoms without spin, in a cell whose volume the potential had set, and HSE06 was run on the result. A gap lies between a cell's highest filled and lowest empty levels at Γ, so tail and defect states count. The formation energy is from the elements' crystals and O₂ and N₂ molecules, with no correction. The quench is many orders of magnitude faster than any real melt's, and the glass has no hydrogen or pores, so a deposited film may be denser or lighter. This composition may crystallise or unmix when it is really melted.", "check_against_measurements": "None of these values has been checked against measurements.", "atoms_in_the_cell": {"Mg": 4, "O": 51, "Si": 22, "Y": 2}, "shows_crystalline_order": false, "formation_energy_ev_per_atom": -2.99, "r2scan_gap_ev": 4.907, "hse06_gap_ev": 6.016, "relaxation": {"converged": true, "steps": 9, "energy_change_ev": -0.106, "largest_force_left_ev_per_angstrom": 0.034}, "structure_from_the_learned_potential": {"cubic_cell_side_angstrom": 10.461, "positions_angstrom": {"Mg": [[8.559, 2.288, 2.768], [8.708, 1.259, 6.935], [9.772, 9.871, 8.965], [6.43, 1.314, 4.507]], "O": [[3.889, 8.681, 1.47], [4.953, 4.776, 3.01], [6.058, 6.718, 5.832], [1.518, 2.435, 1.901], [9.621, 6.833, 1.033], [2.88, 9.103, 3.76], [7.989, 4.251, 6.981], [8.534, 7.29, 6.326], [8.391, 9.078, 10.13], [10.115, 2.649, 6.641], [8.181, 0.547, 3.779], [8.047, 3.467, 10.098], [3.72, 5.803, 5.175], [10.102, 5.062, 5.589], [2.589, 3.966, 3.775], [4.117, 2.429, 2.216], [5.803, 9.417, 10.239], [7.311, 8.536, 4.409], [9.441, 3.84, 3.347], [1.323, 9.883, 8.206], [9.074, 9.87, 6.971], [3.409, 10.181, 9.833], [5.698, 3.798, 0.683], [2.819, 7.897, 7.283], [0.572, 8.447, 6.011], [10.124, 4.922, 8.258], [0.051, 6.383, 3.441], [2.508, 10.263, 5.986], [2.036, 6.019, 9.107], [5.486, 4.127, 6.088], [9.052, 1.272, 8.888], [2.491, 1.387, 4.095], [4.005, 7.63, 9.588], [6.038, 3.376, 8.525], [1.293, 8.173, 1.875], [7.109, 9.372, 1.998], [6.856, 5.733, 9.64], [1.94, 4.081, 7.406], [3.048, 6.553, 2.815], [2.769, 1.605, 8.026], [6.612, 2.654, 2.996], [1.183, 1.039, 10.135], [4.355, 5.877, 7.706], [4.828, 0.333, 4.644], [9.686, 2.091, 0.91], [9.512, 8.805, 2.929], [6.961, 1.942, 6.348], [7.377, 0.989, 0.448], [8.011, 5.948, 4.166], [9.971, 7.924, 8.336], [1.088, 3.694, 10.05]], "Si": [[8.493, 1.939, 10.214], [9.516, 5.246, 4.057], [3.279, 6.822, 8.422], [0.798, 2.386, 0.481], [3.566, 5.306, 3.664], [5.439, 3.423, 2.229], [2.777, 8.111, 2.477], [4.918, 5.649, 6.227], [7.448, 7.107, 5.138], [1.816, 9.053, 6.84], [8.077, 9.456, 3.299], [6.589, 4.18, 9.848], [2.704, 2.556, 2.95], [1.25, 4.652, 8.716], [9.602, 8.37, 6.825], [2.282, 0.515, 9.047], [4.282, 8.969, 10.409], [10.313, 7.518, 2.29], [3.32, 10.423, 4.545], [6.602, 3.379, 6.998], [7.2, 9.803, 0.449], [9.609, 4.201, 6.845]], "Y": [[8.726, 6.77, 9.651], [1.857, 2.335, 6.301]]}}, "structure_relaxed_by_dft": {"cubic_cell_side_angstrom": 10.461, "positions_angstrom": {"Mg": [[8.572, 2.268, 2.759], [8.701, 1.252, 6.94], [9.729, 9.853, 8.943], [6.43, 1.315, 4.474]], "O": [[3.817, 8.778, 1.448], [4.969, 4.786, 3.001], [6.101, 6.686, 5.869], [1.55, 2.491, 1.877], [9.566, 6.796, 1.052], [2.804, 9.152, 3.735], [7.99, 4.228, 7.013], [8.578, 7.281, 6.319], [8.356, 9.062, 10.105], [10.119, 2.649, 6.67], [8.158, 0.512, 3.754], [8.018, 3.442, 10.157], [3.746, 5.823, 5.164], [10.11, 5.056, 5.617], [2.589, 4.022, 3.74], [4.142, 2.426, 2.273], [5.784, 9.451, 10.248], [7.298, 8.516, 4.431], [9.487, 3.775, 3.407], [1.269, 9.97, 8.152], [9.069, 9.863, 6.952], [3.407, 10.129, 9.684], [5.65, 3.802, 0.661], [2.815, 7.957, 7.364], [0.597, 8.462, 6.012], [10.117, 4.933, 8.283], [0.069, 6.319, 3.424], [2.553, 10.278, 5.99], [2.03, 6.029, 9.122], [5.48, 4.117, 6.106], [9.043, 1.269, 8.902], [2.459, 1.44, 4.109], [4.05, 7.571, 9.64], [6.049, 3.314, 8.523], [1.255, 8.13, 1.855], [7.103, 9.299, 2.002], [6.857, 5.691, 9.594], [1.934, 4.154, 7.364], [3.096, 6.607, 2.804], [2.736, 1.682, 8.059], [6.644, 2.684, 2.977], [1.232, 1.01, 10.187], [4.337, 5.884, 7.703], [4.81, 0.355, 4.575], [9.712, 2.09, 0.91], [9.487, 8.737, 2.966], [6.971, 1.944, 6.309], [7.434, 0.957, 0.526], [8.043, 5.917, 4.175], [10.002, 7.935, 8.341], [1.11, 3.662, 9.995]], "Si": [[8.498, 1.922, 10.237], [9.539, 5.198, 4.079], [3.278, 6.837, 8.449], [0.815, 2.384, 0.471], [3.594, 5.341, 3.643], [5.449, 3.43, 2.218], [2.741, 8.147, 2.464], [4.933, 5.644, 6.232], [7.483, 7.08, 5.144], [1.821, 9.094, 6.845], [8.058, 9.412, 3.308], [6.574, 4.155, 9.836], [2.709, 2.596, 2.956], [1.25, 4.67, 8.699], [9.635, 8.368, 6.828], [2.26, 0.538, 9.018], [4.268, 8.973, 10.383], [10.285, 7.467, 2.299], [3.298, 0.001, 4.525], [6.606, 3.357, 6.997], [7.193, 9.784, 0.475], [9.603, 4.201, 6.871]], "Y": [[8.698, 6.785, 9.65], [1.851, 2.397, 6.307]]}}, "run_times": ["a learned potential's quench at 7 K/ps in LAMMPS, 4 melts to a run, 4 runs (400 to 402 atoms): 3,198 to 3,326 s each on 4 vCPUs (AMD EPYC).", "a learned potential's quench of 6 small cells in LAMMPS (79 atoms): 176 s on 4 vCPUs (AMD EPYC).", "r²SCAN relaxation, 6 runs (79 to 81 atoms): 30 to 92 s each on 16 vCPUs (Intel Xeon).", "r²SCAN single point, 6 runs (79 to 81 atoms): 7 to 15 s each on 16 vCPUs (AMD EPYC, Intel Xeon).", "HSE06 single point, 6 runs (79 to 81 atoms): 22 to 43 s each on 16 vCPUs (Intel Xeon)."]}